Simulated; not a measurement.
{"material": "C2/c BiO₂(111) on Fd-3m Si(111)", "family": "junctions of semiconductors and insulators", "design": {"substrate": "Si", "film": "BiO2", "fit": 1}, "method": "One abrupt interface between two stoichiometric slabs in vacuum, at 0 K, with the film strained to the substrate. Indices are on the axes of each space group's standard setting. Each crystal was relaxed beforehand in r²SCAN+rVV10 in VASP. The learned potential PET-MAD ranked its faces and endings, and with D3 chose the arrangement, and but for magnetic metals and some other magnets set the film's thinning and inner displacements and each slab's far face, which DFT holds as they are. r²SCAN+rVV10 in our DFT code (PAW, 480 eV, dipole correction) relaxed up to 6 Å on each side of the interface, and the same atoms of each slab alone, for up to three pairs of endings. The values are those of the pair with the highest work of separation less the cost of its two cuts, which is the potential's less what the bare slabs gain in DFT. A bare slab of diamond, Si, Ge or SiC is then run again, as a single point, from parallel and opposed spins on its atoms that lack a fourth neighbour. If that lowers it by over 0.02 J/m², the joined cell is run from the same start. A cell that spin lowers by over 0.005 J/m², and leaves with a force of over 0.3 eV/Å, is relaxed again with it, and each cell's lowest state counts. That is done for the first pair of endings, and for any other that trails it by less than the first's bare slabs gain plus 0.15 J/m², and their ranking then counts each joined cell's gain too. Band edges are those of the unstrained bulk crystals in HSE06, plus any spin–orbit shift, lined up by the atoms' potentials in each slab's middle, and followed to the interface along any field there. The spin–orbit shifts of BiO₂ are HSE06's own, on that build. They're how far the whole zone's edges move, against the mean potential, when the coupling is turned on.", "check_against_measurements": {"summary": "The valence offsets were compared with published measurements on 103 pairs, whatever face was measured, and the conduction offsets on 40, many of them derived from measured gaps. They were 0.91 and 0.93 eV off (root mean square). Half of the valence offsets were within 0.38 eV, but 19 missed by over 1 eV, and the worst by 3.9 eV. Sorted afterwards, those with a face that is said to be made neutral by a partly filled plane, or with a warning of a field, did no better than predicting no change, and those with a gap of over 6 eV were about 1.2 eV off. The work and the dipole are unchecked. About a fifth of the library was added after this comparison: most of its magnets, ordered alloys and semimetals, every crystal of over 24 atoms, and those with Pr, Nd or a noble gas.", "properties": {"valence offset": {"bar": "missed, with a mean error in a change of 0.92 eV, against a bar of 0.35 and 1.76 for predicting no change", "least_change_taken_as_resolved": "0.95 eV"}, "conduction offset": {"bar": "missed, with a mean error in a change of 0.70 eV, against a bar of 0.35 and 1.42 for predicting no change", "least_change_taken_as_resolved": "0.95 eV"}}}, "known_limit": "Our DFT code often warns that a k-mesh, which is shifted off Γ, lacks the crystal's symmetry. For 107 bulk crystals with that warning, the HSE06 gaps were within 0.1 eV of VASP's. Its effect on the slabs is untested.", "warnings": ["Nothing tests how far the two crystals would react in time, or whether this interface could be grown. Other faces, endings or oxygen contents can give very different values."], "caution": "Some of these results are doubtful; see the notes after them.", "substrate": {"formula": "Si", "space_group": "Fd-3m", "lattice_lengths_A": [5.431, 5.431, 5.431], "face": "(111)", "cells_in_the_ending": 1, "outer_planes_before_relaxing": "Si, Si at 0.8 Å", "hse06_gap_eV": 1.12, "r2scan_rvv10_gap_without_spin_orbit_coupling_eV": 0.72, "spin_orbit_coupling_included": false, "bare_ionisation_energy_eV": 5.17, "bare_electron_affinity_eV": 4.05}, "film": {"formula": "BiO2", "space_group": "C2/c", "lattice_lengths_A": [12.357, 5.165, 5.562], "face": "(111)", "cells_in_the_ending": 1, "outer_planes_before_relaxing": "O₂, O at 0.5 Å, Bi₄O₂ at 1.3 Å, O at 2.1 Å", "on_the_relaxed_bare_face": "each element's outermost atom lies at a depth of 0.0 Å for O and 1.1 Å for Bi", "note": "The lattice lengths are the unstrained crystal's, and the bare levels the strained film's.", "hse06_gap_eV": 2.27, "r2scan_rvv10_gap_without_spin_orbit_coupling_eV": 1.63, "spin_orbit_coupling_included": true, "bare_ionisation_energy_eV": 8.35, "bare_electron_affinity_eV": 6.08}, "fit": "1 cell of BiO₂(111) on 4 of Si(111), with [1-10] along [1-21], in 51.1 Å² and 140 atoms; the film is strained by +2.9% and −2.2% in the plane and −0.2% along its normal", "values": {"valence_offset_eV": -1.94, "conduction_offset_eV": -0.79, "work_of_separation_J_per_m2": 4.75, "shortest_distance_across_A": 1.64, "interface_dipole_eV": 1.24, "alignment": "staggered (type II), with the lower conduction edge in BiO₂ and the higher valence edge in Si"}, "standard_errors": {}, "definitions": {"valence_offset_eV": "The film's valence edge less the substrate's.", "conduction_offset_eV": "The film's conduction edge less the substrate's.", "work_of_separation_J_per_m2": "The energy to part the interface into two relaxed slabs, with the film still strained.", "shortest_distance_across_A": "The shortest distance between an atom of the substrate and one of the film.", "interface_dipole_eV": "How far joining raises the film's levels against the substrate's, from where a common vacuum level puts them."}, "search": ["the learned potential PET-MAD, with D3's dispersion, relaxed 32 placings, and has a work of separation of 5.01 J/m² for this one", "Si ends, before relaxing and in one cell of its face, in Si, Si at 0.8 Å", "BiO₂ ends, before relaxing and in one cell of its face, in O₂, O at 0.5 Å, Bi₄O₂ at 1.3 Å, O at 2.1 Å", "the far face of Si, away from the interface, is capped with hydrogen, which the count of atoms includes"], "other_endings": [], "bonding": "shortest distance across 1.64 Å (O–Si, the film's atom first); contacts within 1.17 times their covalent radii and 0.7 Å of both atoms' shortest: O–Si 7.8 per nm² at 1.64–1.65 Å", "structure": {"cell_A": [[0.0, 6.652, 0.0], [-7.681, 0.0, 0.0], [0.0, 0.0, 60.48]], "symbols": "Si Si Si Si Si Si Si Si Si Si Si Si Si Si Si Si H Si Si Si Si Si Si Si Si Si Si Si Si Si Si Si Si H Si Si Si Si Si Si Si Si Si Si Si Si Si Si Si Si H Si Si Si Si Si Si Si Si Si Si Si Si Si Si Si Si H O O O Bi O Bi Bi O Bi O O O O O O Bi O Bi Bi O Bi O O O O O O Bi O Bi Bi O Bi O O O O O O Bi O Bi Bi O Bi O O O O O O Bi O Bi Bi O Bi O O O O O O Bi O Bi Bi O Bi O O O", "substrate_atoms": 68, "positions_from_the_learned_potential_A": [[-3.83, 0.0, 9.3], [-1.91, 1.11, 10.06], [-1.91, 1.11, 12.41], [-3.83, 2.22, 13.19], [-3.84, 2.22, 15.53], [-3.84, -0.0, 16.32], [-3.84, -0.0, 18.67], [-1.92, 1.11, 19.45], [-1.92, 1.11, 21.81], [-3.84, 2.22, 22.59], [-3.84, 2.22, 24.94], [-3.84, -0.0, 25.73], [-3.84, 6.64, 28.07], [-1.94, 1.11, 28.9], [-1.98, 1.11, 31.25], [-3.95, 2.19, 32.07], [-3.83, 0.01, 7.81], [-5.75, 3.33, 9.3], [-3.83, 4.44, 10.06], [-3.83, 4.44, 12.41], [-5.75, 5.55, 13.19], [-5.76, 5.54, 15.53], [-5.76, 3.33, 16.32], [-5.76, 3.33, 18.67], [-3.84, 4.43, 19.45], [-3.84, 4.43, 21.81], [-5.76, 5.54, 22.59], [-5.76, 5.54, 24.94], [-5.76, 3.33, 25.73], [-5.75, 3.33, 28.06], [-3.84, 4.43, 28.91], [-3.84, 4.43, 31.28], [-5.77, 5.6, 32.05], [-5.75, 3.33, 7.81], [-7.67, 0.0, 9.3], [-5.75, 1.11, 10.06], [-5.75, 1.11, 12.41], [-7.67, 2.22, 13.19], [-0.0, 2.22, 15.53], [-7.68, -0.0, 16.32], [-7.68, -0.0, 18.67], [-5.76, 1.11, 19.45], [-5.76, 1.11, 21.81], [-7.68, 2.22, 22.59], [-7.68, 2.22, 24.94], [-7.68, -0.0, 25.73], [-0.03, 6.65, 28.07], [-5.77, 1.1, 28.81], [-5.8, 1.11, 31.12], [-0.02, 2.2, 32.02], [-7.67, 0.01, 7.81], [-1.91, 3.33, 9.3], [-7.67, 4.44, 10.06], [-7.67, 4.44, 12.41], [-1.91, 5.55, 13.19], [-1.92, 5.54, 15.53], [-1.92, 3.33, 16.32], [-1.92, 3.33, 18.67], [-0.0, 4.43, 19.45], [-0.0, 4.43, 21.81], [-1.92, 5.54, 22.59], [-1.92, 5.54, 24.94], [-1.92, 3.33, 25.73], [-1.93, 3.32, 28.08], [-7.68, 4.43, 28.84], [-7.63, 4.41, 31.17], [-1.84, 5.51, 32.03], [-1.91, 3.33, 7.81], [-3.15, 6.04, 52.51], [-2.36, 2.65, 52.67], [-5.17, 3.43, 52.18], [-1.7, 1.05, 51.43], [-7.38, 2.01, 51.71], [-3.27, 4.19, 51.6], [-7.03, 4.01, 51.37], [-6.98, 5.94, 51.98], [-5.32, 0.64, 51.47], [-1.36, 4.46, 50.61], [-4.49, 5.41, 50.34], [-3.44, 2.17, 50.26], [-6.54, 3.81, 49.38], [-5.95, 0.63, 49.37], [-1.07, 1.62, 49.01], [-4.9, 5.42, 48.24], [-3.12, 0.03, 48.21], [-6.88, 2.07, 48.15], [-3.04, 2.09, 48.18], [-2.95, 4.15, 48.19], [-1.17, 5.4, 48.12], [-5.0, 2.59, 47.38], [-0.21, 3.55, 47.06], [-7.12, 0.37, 46.9], [-2.44, 1.96, 46.15], [-1.67, 5.43, 46.0], [-4.55, 6.4, 45.67], [-0.7, 3.61, 44.93], [-6.6, 4.85, 44.9], [-2.67, 0.26, 44.87], [-6.51, 0.26, 44.87], [-6.42, 2.32, 44.85], [-4.64, 3.56, 44.81], [-0.79, 0.77, 44.07], [-3.68, 1.73, 43.75], [-2.9, 5.21, 43.59], [-5.91, 0.15, 42.84], [-5.13, 3.62, 42.69], [-0.34, 4.58, 42.36], [-4.16, 1.8, 41.62], [-2.39, 3.03, 41.59], [-6.14, 5.09, 41.56], [-2.3, 5.09, 41.56], [-2.2, 0.5, 41.54], [-0.42, 1.74, 41.5], [-4.25, 5.6, 40.76], [-7.14, 6.57, 40.44], [-6.37, 3.39, 40.28], [-1.69, 4.98, 39.53], [-0.92, 1.8, 39.38], [-3.81, 2.77, 39.05], [-0.1, 6.56, 38.36], [-5.99, 1.23, 37.79], [-1.94, 3.25, 38.25], [-5.76, 3.28, 38.26], [-5.71, 5.35, 38.06], [-3.9, 6.57, 38.19], [-0.07, 3.74, 37.35], [-2.96, 4.8, 37.16], [-2.14, 1.39, 37.18], [-5.22, 3.21, 36.13], [-4.09, 0.05, 35.92], [-0.16, 6.54, 35.78], [-3.76, 4.46, 35.13], [-1.66, 5.46, 33.64], [-5.82, 1.12, 35.19], [-1.96, 1.13, 35.07], [-1.9, 3.32, 35.31], [-0.05, 4.46, 35.07], [-4.12, 2.12, 33.69], [-7.63, 2.17, 33.64], [-5.83, 5.75, 33.66]], "relaxed_positions_A": [[-3.83, 0.0, 9.3], [-1.91, 1.11, 10.06], [-1.91, 1.11, 12.41], [-3.83, 2.22, 13.19], [-3.84, 2.22, 15.53], [-3.84, 0.0, 16.32], [-3.84, 0.0, 18.67], [-1.92, 1.11, 19.45], [-1.92, 1.11, 21.81], [-3.84, 2.22, 22.59], [-3.84, 2.22, 24.94], [-3.84, 0.0, 25.73], [-3.84, 6.64, 28.08], [-1.94, 1.11, 28.91], [-1.98, 1.11, 31.27], [-3.96, 2.18, 32.08], [-3.83, 0.01, 7.81], [-5.75, 3.33, 9.3], [-3.83, 4.44, 10.06], [-3.83, 4.44, 12.41], [-5.75, 5.55, 13.19], [-5.76, 5.54, 15.53], [-5.76, 3.33, 16.32], [-5.76, 3.33, 18.67], [-3.84, 4.43, 19.45], [-3.84, 4.43, 21.81], [-5.76, 5.54, 22.59], [-5.76, 5.54, 24.94], [-5.76, 3.33, 25.73], [-5.74, 3.34, 28.07], [-3.84, 4.43, 28.93], [-3.84, 4.44, 31.3], [-5.76, 5.62, 32.06], [-5.75, 3.33, 7.81], [-7.67, 0.0, 9.3], [-5.75, 1.11, 10.06], [-5.75, 1.11, 12.41], [-7.67, 2.22, 13.19], [0.0, 2.22, 15.53], [-7.68, 0.0, 16.32], [-7.68, 0.0, 18.67], [-5.76, 1.11, 19.45], [-5.76, 1.11, 21.81], [-7.68, 2.22, 22.59], [-7.68, 2.22, 24.94], [-7.68, 0.0, 25.73], [-0.03, 6.65, 28.08], [-5.77, 1.11, 28.81], [-5.81, 1.12, 31.12], [-0.02, 2.18, 32.03], [-7.67, 0.01, 7.81], [-1.91, 3.33, 9.3], [-7.67, 4.44, 10.06], [-7.67, 4.44, 12.41], [-1.91, 5.55, 13.19], [-1.92, 5.54, 15.53], [-1.92, 3.33, 16.32], [-1.92, 3.33, 18.67], [0.0, 4.43, 19.45], [0.0, 4.43, 21.81], [-1.92, 5.54, 22.59], [-1.92, 5.54, 24.94], [-1.92, 3.33, 25.73], [-1.93, 3.33, 28.09], [-7.67, 4.42, 28.86], [-7.63, 4.41, 31.21], [-1.84, 5.51, 32.03], [-1.91, 3.33, 7.81], [-3.15, 6.04, 52.49], [-2.36, 2.65, 52.66], [-5.16, 3.43, 52.17], [-1.7, 1.05, 51.42], [-7.37, 2.01, 51.7], [-3.26, 4.19, 51.59], [-7.03, 4.01, 51.36], [-6.98, 5.95, 51.97], [-5.31, 0.64, 51.45], [-1.35, 4.47, 50.6], [-4.48, 5.41, 50.32], [-3.44, 2.17, 50.25], [-6.53, 3.81, 49.37], [-5.95, 0.63, 49.36], [-1.06, 1.62, 49.0], [-4.9, 5.42, 48.23], [-3.11, 0.03, 48.2], [-6.87, 2.07, 48.14], [-3.04, 2.09, 48.16], [-2.95, 4.16, 48.18], [-1.16, 5.4, 48.1], [-4.99, 2.59, 47.37], [-0.2, 3.55, 47.04], [-7.11, 0.38, 46.88], [-2.43, 1.96, 46.14], [-1.66, 5.44, 45.98], [-4.55, 6.4, 45.65], [-0.69, 3.61, 44.92], [-6.6, 4.85, 44.89], [-2.66, 0.26, 44.86], [-6.5, 0.26, 44.86], [-6.41, 2.32, 44.84], [-4.63, 3.56, 44.8], [-0.78, 0.77, 44.06], [-3.67, 1.73, 43.73], [-2.9, 5.21, 43.57], [-5.9, 0.15, 42.83], [-5.13, 3.62, 42.67], [-0.33, 4.59, 42.34], [-4.16, 1.8, 41.61], [-2.38, 3.04, 41.58], [-6.13, 5.09, 41.55], [-2.29, 5.1, 41.55], [-2.2, 0.5, 41.53], [-0.42, 1.74, 41.49], [-4.25, 5.61, 40.75], [-7.14, 6.57, 40.42], [-6.37, 3.4, 40.26], [-1.69, 4.98, 39.52], [-0.92, 1.8, 39.36], [-3.8, 2.77, 39.03], [-0.08, 6.57, 38.31], [-6.0, 1.24, 37.79], [-1.93, 3.25, 38.23], [-5.75, 3.29, 38.23], [-5.7, 5.36, 38.06], [-3.89, 6.58, 38.13], [-0.07, 3.76, 37.33], [-2.93, 4.8, 37.13], [-2.11, 1.41, 37.14], [-5.19, 3.22, 36.14], [-4.09, 0.03, 35.91], [-0.17, 6.53, 35.77], [-3.75, 4.47, 35.09], [-1.67, 5.48, 33.67], [-5.81, 1.12, 35.13], [-1.94, 1.14, 35.02], [-1.88, 3.32, 35.27], [-0.05, 4.48, 35.03], [-4.15, 2.11, 33.71], [-7.63, 2.12, 33.67], [-5.81, 5.81, 33.69]], "largest_force_eV_per_A": 0.064}, "spins_of_the_dangling_bonds": ["from a start with opposed spins, and in our DFT code's spheres, the 4 atoms with dangling bonds on Si's joining face keep 0.23 µB, of both signs, when it's bare, and next to none in the joined cell", "spin on the dangling bonds of its joining face lowers Si's bare slab by 0.21 J/m², once it's relaxed again", "starting the dangling bonds with spin lowers the joined cell by next to nothing"], "notes_on_the_results": {"warnings": ["Alone, the slab of Si isn't fully reconstructed, and only its spins keep states out of the depths of its gap. Its bare levels, the dipole and the work may therefore be far from a real surface's, and so may the line-up where the crystals hardly bond.", "The joined cell has next to no gap in r²SCAN, so the offsets depend on how the states there are filled.", "The joined cell has rearranged, moving an atom of O in BiO₂ by 1.5 Å, and another search could end elsewhere.", "The crystals have begun to react or mix, and the values include that. These atoms have lost at least half of their shortest bonds to their own crystal, and are bonded to the other: 2 O of BiO₂ (from Bi to Si).", "The dangling bonds' spins were started only in the collinear ways that the method names, on structures that were found without them. r²SCAN often favours magnetism too much, and the real face may have none.", "The comparison with measurements had no search of the whole zone, and took every spin–orbit shift from r²SCAN, so it doesn't test how the edges of BiO₂ are found here."]}, "run_times": ["structure search with the learned potential PET-MAD and D3 (140 atoms): 342 s on 16 vCPUs (Intel Xeon).", "r²SCAN+rVV10 potentials and edges of a bulk crystal in our DFT code, 2 runs (2 to 12 atoms): 5 to 20 s each on 16 vCPUs (AMD EPYC, Intel Xeon).", "HSE06 band edges of a bulk crystal in our DFT code, 2 runs (2 to 12 atoms): 6 to 13 s each on 16 vCPUs (AMD EPYC, Intel Xeon).", "r²SCAN+rVV10 relaxation of a slab in our DFT code, 3 runs (68 to 140 atoms): 51 to 331 s each on 16 vCPUs (AMD EPYC, Intel Xeon).", "r²SCAN+rVV10 single point of a slab in our DFT code, 3 runs (68 to 140 atoms): 30 to 210 s each on 16 vCPUs (AMD EPYC).", "r²SCAN+rVV10 single point of a slab, from further starts of its spins, in our DFT code, 3 runs (68 atoms): 46 to 62 s each on 16 vCPUs (AMD EPYC).", "r²SCAN+rVV10 relaxation of a slab, from further starts of its spins, in our DFT code (68 atoms): 318 s on 16 vCPUs (Intel Xeon).", "r²SCAN+rVV10 single point of a slab, from further starts of its spins, in our DFT code (140 atoms): 223 s on 60 vCPUs (Intel Xeon).", "HSE06 band edges of Si, at listed points and over the zone, in our DFT code (2 atoms): 7 s on 16 vCPUs (AMD EPYC).", "HSE06 band edges of BiO₂, at listed points and over the zone, in our DFT code (12 atoms): 24 s on 16 vCPUs (AMD EPYC).", "HSE06 band edges of BiO₂ over the zone, without and with spin–orbit coupling, each started from r²SCAN, in our DFT code (12 atoms): 175 s on 16 vCPUs (Intel Xeon)."]}